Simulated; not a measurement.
{"material": "Fddd TiSi₂(010) on Fddd Ag₂SO₄(111)", "family": "metals on semiconductors and insulators", "design": {"substrate": "Ag2SO4", "film": "TiSi2", "fit": 1}, "method": "One abrupt interface between two stoichiometric slabs in vacuum, at 0 K, with the film strained to the substrate. Each crystal was relaxed beforehand in r²SCAN+rVV10 in VASP. The learned potential PET-MAD ranked its faces and endings, and with D3 chose the arrangement, and but for a ferromagnet set the film's thinning and inner displacements and each slab's far face, which DFT holds as they are. r²SCAN+rVV10 in our DFT code (PAW, 480 eV, dipole correction) relaxed up to 6 Å on each side of the interface, and the same atoms of each slab alone, for up to three pairs of endings. The values are those of the pair with the highest work of separation less what its two cuts cost in the potential. Band edges are those of the unstrained bulk crystals in HSE06, plus any spin–orbit shift from r²SCAN in VASP, lined up by the atoms' potentials in each slab's middle, and followed to the interface along any field there.", "check_against_measurements": {"summary": "The barriers were compared with published measurements on 249 pairs, whatever face was measured and with a pair's two barriers related by its measured gap, and were 0.45 eV off for electrons and 0.53 for holes (root mean square), with the largest misses on wide gaps. Their differences between two substrates under one metal beat predicting none, though for electrons only narrowly without the gaps of over 5 eV, but those between two metals on one substrate didn't: they were 0.44 eV off against 0.38, though 70% of those measured at 0.2 eV or more had the right sign. The works were compared with those of 62 pairs, mostly from liquid drops on ceramics or glass and then raised by 28% (the median by which the solid metals' calculated surface energies exceed their liquids' measured surface tensions), and were 0.76 J/m² too high on average, most of all on nitrides, SiC and diamond, and their differences were worse than predicting none (1.04 against 0.54 J/m²). The dipole is unchecked. Where two metals' barriers were calculated to differ by 0.65 eV or more, the measured difference was typically a third of that, so a ranking of metals is the calculation's, and may not hold in real contacts. The 25 electron barriers that were calculated at 0.6 eV or less, with 1.5 eV or more for holes, were 0.5 eV too low on average. About a fifth of the library was added after this comparison: most of its magnets, ordered alloys and semimetals, every crystal of over 24 atoms, and those with Pr, Nd or a noble gas. Eleven electron barriers with those metals, seven of them Cr's, were then 0.77 eV off, or 0.43 without Cr on BN, which was 2.2 eV too low. Three more were stopped unfinished.", "properties": {"electron barrier": {"bar": "missed, with an error in a change of substrate of 0.63 eV, against a bar of 0.40 and 1.31 for predicting no change", "least_change_taken_as_resolved": "0.65 eV"}, "hole barrier": {"bar": "missed, with an error in a change of substrate of 0.80 eV, against a bar of 0.40 and 1.71 for predicting no change", "least_change_taken_as_resolved": "0.8 eV"}}, "failed": {"a barrier's change between two metals on one substrate": "an error of 0.44 eV, against a bar of 0.40 and 0.38 for predicting no change", "work of separation": "an error in a change of 1.04 J/m², against a bar of 0.45 and 0.54 for predicting no change"}}, "known_limit": "Against measurements of liquid metals on crystals with a gap, this method's works of separation did worse than predicting no change. They are those of ideal, clean faces, and can be many times the measured ones, above all on diamond, SiC and nitrides. Our DFT code often warns that a k-mesh, which is shifted off Γ, lacks the crystal's symmetry. For 107 bulk crystals with that warning, the HSE06 gaps were within 0.1 eV of VASP's. Its effect on the slabs is untested.", "warnings": ["Nothing tests whether the two crystals would react, or whether this interface could be grown. Other faces, endings or oxygen contents can give very different values."], "caution": "Some of these results are doubtful; see the notes after them.", "substrate": {"formula": "Ag2SO4", "space_group": "Fddd", "lattice_lengths_A": [5.774, 10.155, 12.617], "face": "(111)", "cells_in_the_ending": 1, "outer_planes_before_relaxing": "Ag, O₂ at 0.8 Å, AgO₂ at 1.3 Å, S at 1.5 Å", "hse06_gap_eV": 3.16, "spin_orbit_coupling_included": true, "bare_ionisation_energy_eV": 6.61, "bare_electron_affinity_eV": 3.45}, "film": {"formula": "TiSi2", "space_group": "Fddd", "lattice_lengths_A": [4.777, 8.226, 8.508], "face": "(010)", "cells_in_the_ending": 1, "outer_planes_before_relaxing": "Si, Ti at 0.7 Å, Si at 1.4 Å, Si at 2.1 Å", "bare_work_function_eV": 4.64}, "fit": "6 cells of TiSi₂(010) on 3 of Ag₂SO₄(111), with [10-1] along [2-1-1], in 119.0 Å² and 276 atoms; the film is strained by +1.9% and −4.3% in the plane and +0.3% along its normal", "values": {"electron_barrier_eV": 0.56, "hole_barrier_eV": 2.6, "work_of_separation_J_per_m2": 1.52, "shortest_distance_across_A": 1.77, "interface_dipole_eV": 0.63}, "standard_errors": {"electron_barrier_eV": 0.2, "hole_barrier_eV": 0.2}, "definitions": {"electron_barrier_eV": "The substrate's conduction edge less the Fermi level.", "hole_barrier_eV": "The Fermi level less the substrate's valence edge.", "work_of_separation_J_per_m2": "The energy to part the interface into two relaxed slabs, with the film still strained.", "shortest_distance_across_A": "The shortest distance between an atom of the substrate and one of the film.", "interface_dipole_eV": "How far joining raises the film's levels against the substrate's, from where a common vacuum level puts them.", "standard_errors": "Rough allowances for tied endings, a field in a slab or charge in r²SCAN's bands. They aren't statistical, and leave out the method's own error."}, "search": ["the learned potential PET-MAD, with D3's dispersion, relaxed 32 placings, and has a work of separation of 1.76 J/m² for this one", "Ag₂SO₄ ends, before relaxing and in one cell of its face, in Ag, O₂ at 0.8 Å, AgO₂ at 1.3 Å, S at 1.5 Å", "TiSi₂ ends, before relaxing and in one cell of its face, in Si, Ti at 0.7 Å, Si at 1.4 Å, Si at 2.1 Å"], "other_endings": [], "bonding": "shortest distance across 1.77 Å (Si–O, the film's atom first); contacts within 1.17 times their covalent radii and 0.7 Å of both atoms' shortest: Si–O 0.8 per nm² at 1.77 Å, Ti–O 4.2 per nm² at 2.01–2.28 Å, Si–Ag 10.9 per nm² at 2.44–2.95 Å, Ti–Ag 2.5 per nm² at 2.73–2.92 Å", "structure": {"cell_A": [[7.268, 6.789, 0.0], [-10.255, 6.789, 0.0], [0.0, 0.0, 44.8]], "symbols": "Ag O O Ag O O S S O O Ag O O Ag Ag O O Ag O O S S O O Ag O O Ag Ag O O Ag O O S S O O Ag O O Ag Ag O O Ag O O S S O O Ag O O Ag Ag O O Ag O O S S O O Ag O O Ag Ag O O Ag O O S S O O Ag O O Ag Ag O O Ag O O S S O O Ag O O Ag Ag O O Ag O O S S O O Ag O O Ag Ag O O Ag O O S S O O Ag O O Ag Ag O O Ag O O S S O O Ag O O Ag Ag O O Ag O O S S O O Ag O O Ag Ag O O Ag O O S S O O Ag O O Ag Si Ti Si Si Ti Si Si Ti Si Si Ti Si Si Ti Si Si Ti Si Si Ti Si Si Ti Si Si Ti Si Si Ti Si Si Ti Si Si Ti Si Si Ti Si Si Ti Si Si Ti Si Si Ti Si Si Ti Si Si Ti Si Si Ti Si Si Ti Si Si Ti Si Si Ti Si Si Ti Si Si Ti Si Si Ti Si Si Ti Si Si Ti Si Si Ti Si Si Ti Si Si Ti Si Si Ti Si Si Ti Si Si Ti Si Si Ti Si Si Ti Si Si Ti Si", "substrate_atoms": 168, "positions_from_the_learned_potential_A": [[-2.79, 8.9, 7.35], [-0.56, 9.47, 7.55], [1.16, 7.76, 7.3], [-7.16, 4.85, 8.19], [-3.38, 11.03, 8.23], [-0.98, 7.22, 8.3], [0.09, 8.26, 8.16], [-2.88, 11.4, 9.57], [-1.78, 12.39, 9.46], [0.62, 8.61, 9.51], [-2.73, 7.84, 9.97], [-5.43, 5.17, 10.37], [-2.34, 10.19, 10.28], [0.02, 10.66, 10.97], [-0.08, 7.26, 11.4], [-3.39, 7.87, 12.25], [-7.72, 5.96, 12.42], [-2.95, 10.16, 12.7], [-0.47, 9.2, 12.78], [-2.8, 12.52, 12.98], [-8.89, 6.64, 13.02], [-0.13, 9.57, 14.18], [1.04, 10.48, 14.22], [-2.72, 7.01, 14.41], [-6.08, 6.05, 14.5], [-1.3, 10.26, 14.78], [0.2, 8.35, 14.94], [-3.16, 8.98, 15.67], [-1.45, 12.17, 16.19], [-6.24, 6.01, 16.92], [-3.31, 10.89, 17.08], [0.04, 8.31, 17.36], [-3.32, 7.35, 17.45], [0.19, 10.67, 17.65], [-5.91, 4.79, 17.68], [-2.99, 7.72, 18.85], [-1.82, 8.63, 18.88], [-5.57, 5.15, 19.08], [-1.67, 10.98, 19.17], [1.68, 8.4, 19.45], [-8.46, 6.49, 19.64], [-0.17, 7.29, 20.38], [0.97, 10.44, 20.83], [-2.7, 10.32, 21.14], [-0.67, 9.54, 22.26], [-9.06, 6.49, 21.88], [-6.37, 5.68, 22.56], [-2.82, 9.14, 23.25], [-2.04, 10.11, 22.45], [-5.66, 5.82, 23.84], [-4.25, 6.19, 23.64], [-1.95, 11.43, 23.14], [-0.1, 8.81, 24.57], [-6.33, 6.9, 24.62], [-5.71, 4.55, 24.62], [-8.6, 6.14, 24.91], [1.63, 2.11, 7.35], [-6.4, 9.47, 7.55], [-4.68, 7.76, 7.3], [4.53, 4.85, 8.19], [1.04, 4.24, 8.23], [-6.82, 7.22, 8.3], [-5.76, 8.26, 8.16], [1.54, 4.61, 9.57], [2.63, 5.6, 9.46], [-5.22, 8.61, 9.51], [-8.57, 7.84, 9.97], [-4.0, 11.96, 10.37], [2.08, 3.4, 10.28], [-5.83, 10.66, 10.97], [-5.92, 7.26, 11.4], [1.02, 1.08, 12.25], [3.96, 5.96, 12.42], [1.47, 3.37, 12.7], [-6.31, 9.2, 12.78], [1.62, 5.73, 12.98], [2.79, 6.64, 13.02], [-5.97, 9.57, 14.18], [-4.8, 10.48, 14.22], [-8.56, 7.01, 14.41], [5.6, 6.05, 14.5], [3.11, 3.47, 14.78], [-5.64, 8.35, 14.94], [1.25, 2.19, 15.67], [2.96, 5.38, 16.19], [5.44, 6.01, 16.92], [1.11, 4.1, 17.08], [-5.8, 8.31, 17.36], [-9.17, 7.35, 17.45], [-5.65, 10.67, 17.65], [-4.48, 11.58, 17.68], [-8.83, 7.72, 18.85], [-7.66, 8.63, 18.88], [-4.14, 11.94, 19.08], [2.75, 4.19, 19.17], [-4.16, 8.4, 19.45], [3.2, 6.48, 19.62], [-6.0, 7.12, 20.43], [-5.05, 10.53, 20.76], [2.0, 4.03, 21.46], [-6.57, 9.11, 21.95], [2.5, 6.34, 21.84], [-4.99, 11.28, 23.24], [1.35, 1.95, 22.49], [2.42, 2.94, 22.36], [5.4, 5.71, 24.04], [5.81, 6.84, 23.22], [2.62, 3.63, 23.71], [-4.74, 9.48, 24.68], [4.09, 6.0, 24.73], [-3.86, 12.26, 25.13], [2.56, 7.97, 24.76], [3.05, 8.9, 7.35], [-1.98, 2.68, 7.55], [-0.26, 0.97, 7.3], [-1.32, 4.85, 8.19], [-4.8, 4.24, 8.23], [4.86, 7.22, 8.3], [-1.34, 1.47, 8.16], [-4.3, 4.61, 9.57], [-3.21, 5.6, 9.46], [-0.8, 1.82, 9.51], [3.11, 7.84, 9.97], [0.41, 5.17, 10.37], [-3.76, 3.4, 10.28], [-1.41, 3.87, 10.97], [5.76, 7.26, 11.4], [2.45, 7.87, 12.25], [-1.88, 5.96, 12.42], [-4.37, 3.37, 12.7], [-1.9, 2.42, 12.78], [-4.22, 5.73, 12.98], [-3.05, 6.64, 13.02], [-1.56, 2.78, 14.18], [-0.39, 3.69, 14.22], [3.12, 7.01, 14.41], [-0.24, 6.05, 14.5], [-2.73, 3.47, 14.78], [-1.22, 1.56, 14.94], [2.68, 8.98, 15.67], [-2.88, 5.38, 16.19], [-0.4, 6.01, 16.92], [-4.74, 4.1, 17.08], [-1.39, 1.52, 17.36], [2.52, 7.35, 17.45], [-1.24, 3.88, 17.65], [-0.07, 4.79, 17.68], [2.85, 7.72, 18.85], [4.03, 8.63, 18.88], [0.27, 5.15, 19.08], [-3.09, 4.19, 19.17], [0.26, 1.61, 19.45], [-2.65, 6.5, 19.66], [5.65, 6.88, 20.49], [-0.52, 3.7, 20.68], [-3.88, 3.8, 21.51], [-2.09, 2.15, 21.3], [-3.36, 7.09, 21.79], [-1.22, 5.79, 22.06], [3.19, 8.45, 22.62], [-3.13, 2.74, 22.19], [-0.49, 5.93, 23.33], [0.57, 6.98, 23.12], [-2.39, 3.27, 23.36], [-0.4, 2.1, 24.25], [-1.47, 6.5, 24.37], [0.06, 4.68, 23.81], [-2.93, 4.69, 25.01], [1.55, 9.52, 37.5], [0.48, 6.35, 36.85], [2.42, 7.92, 36.05], [0.08, 8.61, 35.61], [1.9, 10.27, 34.87], [0.57, 6.3, 34.04], [2.39, 8.01, 33.54], [0.08, 8.57, 32.75], [1.9, 10.27, 32.11], [0.58, 6.31, 31.44], [2.39, 8.01, 30.76], [0.08, 8.58, 29.99], [1.9, 10.28, 29.45], [0.61, 6.32, 28.71], [-5.87, 5.75, 27.92], [0.1, 8.57, 27.53], [1.8, 10.34, 26.53], [0.93, 6.56, 26.18], [-2.09, 6.12, 37.5], [-3.15, 2.95, 36.85], [-1.21, 4.53, 36.05], [-3.55, 5.21, 35.61], [-1.73, 6.88, 34.87], [-3.06, 2.91, 34.04], [-1.24, 4.61, 33.54], [-3.56, 5.18, 32.75], [-1.74, 6.87, 32.11], [-3.06, 2.91, 31.44], [-1.23, 4.62, 30.79], [-3.54, 5.19, 29.96], [-1.73, 6.88, 29.47], [-3.05, 2.92, 28.72], [-2.27, 9.11, 27.8], [-3.53, 5.2, 27.37], [-1.57, 6.84, 26.52], [-3.18, 2.52, 26.18], [-6.72, 7.25, 37.5], [-0.51, 10.87, 36.85], [-5.84, 5.66, 36.05], [-8.18, 6.34, 35.61], [-6.36, 8.01, 34.87], [-0.42, 10.83, 34.04], [-5.87, 5.75, 33.54], [-8.19, 6.31, 32.75], [-6.37, 8.01, 32.11], [-0.42, 10.84, 31.44], [-5.87, 5.74, 30.75], [-8.19, 6.3, 29.98], [-6.4, 8.0, 29.46], [-0.42, 10.83, 28.69], [3.34, 3.46, 28.07], [-8.24, 6.28, 27.45], [-6.38, 7.95, 26.52], [-0.82, 10.53, 26.15], [-3.08, 10.65, 37.5], [-4.15, 7.48, 36.85], [-2.21, 9.05, 36.05], [-4.55, 9.74, 35.61], [-2.73, 11.4, 34.87], [-4.05, 7.43, 34.04], [-2.24, 9.14, 33.54], [-4.55, 9.71, 32.75], [-2.73, 11.4, 32.11], [-4.05, 7.44, 31.44], [-2.24, 9.14, 30.75], [-4.57, 9.67, 30.0], [-2.74, 11.39, 29.5], [-4.07, 7.43, 28.71], [7.03, 6.88, 28.11], [-4.66, 9.74, 27.5], [-2.97, 11.48, 26.75], [-3.81, 7.8, 26.21], [-1.09, 1.6, 37.5], [5.11, 5.21, 36.85], [7.05, 6.79, 36.05], [4.71, 7.48, 35.61], [-0.73, 2.35, 34.87], [5.2, 5.17, 34.04], [7.02, 6.88, 33.54], [4.71, 7.44, 32.75], [-0.74, 2.35, 32.11], [5.21, 5.18, 31.44], [7.03, 6.87, 30.81], [4.72, 7.44, 30.02], [-0.73, 2.36, 29.56], [5.2, 5.15, 28.72], [-1.22, 4.66, 28.02], [4.78, 7.38, 27.54], [-0.82, 2.39, 26.92], [2.99, 3.36, 25.4], [2.54, 4.99, 37.5], [1.48, 1.82, 36.85], [3.42, 3.4, 36.05], [1.08, 4.08, 35.61], [2.9, 5.74, 34.87], [1.57, 1.78, 34.04], [3.39, 3.48, 33.54], [1.07, 4.05, 32.75], [2.89, 5.74, 32.11], [1.57, 1.78, 31.44], [3.38, 3.48, 30.79], [1.08, 4.05, 29.96], [2.9, 5.74, 29.49], [1.54, 1.78, 28.65], [2.43, 8.0, 27.86], [1.1, 4.09, 27.25], [3.12, 5.66, 26.63], [1.37, 1.69, 26.0]], "relaxed_positions_A": [[-2.79, 8.9, 7.35], [-0.56, 9.47, 7.55], [1.16, 7.76, 7.3], [-7.16, 4.85, 8.19], [-3.38, 11.03, 8.23], [-0.98, 7.22, 8.3], [0.09, 8.26, 8.16], [-2.88, 11.4, 9.57], [-1.78, 12.39, 9.46], [0.62, 8.61, 9.51], [-2.73, 7.84, 9.97], [-5.43, 5.17, 10.37], [-2.34, 10.19, 10.28], [0.02, 10.66, 10.97], [-0.08, 7.26, 11.4], [-3.39, 7.87, 12.25], [-7.72, 5.96, 12.42], [-2.95, 10.16, 12.7], [-0.47, 9.2, 12.78], [-2.8, 12.52, 12.98], [-8.89, 6.64, 13.02], [-0.13, 9.57, 14.18], [1.04, 10.48, 14.22], [-2.72, 7.01, 14.41], [-6.08, 6.05, 14.5], [-1.3, 10.26, 14.78], [0.2, 8.35, 14.94], [-3.16, 8.98, 15.67], [-1.45, 12.17, 16.19], [-6.24, 6.01, 16.92], [-3.31, 10.89, 17.08], [0.04, 8.31, 17.36], [-3.32, 7.35, 17.45], [0.19, 10.67, 17.65], [-5.91, 4.79, 17.68], [-2.99, 7.72, 18.85], [-1.82, 8.63, 18.88], [-5.57, 5.15, 19.08], [-1.67, 10.98, 19.17], [1.68, 8.4, 19.45], [-8.47, 6.49, 19.63], [-0.16, 7.33, 20.42], [1.04, 10.44, 20.92], [-2.72, 10.35, 21.09], [-0.69, 9.55, 22.17], [-9.01, 6.54, 21.94], [-6.43, 5.66, 22.5], [-2.83, 9.15, 23.19], [-2.05, 10.13, 22.38], [-5.7, 5.83, 23.78], [-4.29, 6.17, 23.54], [-1.96, 11.43, 23.1], [-0.2, 8.78, 24.63], [-6.37, 6.93, 24.54], [-5.75, 4.58, 24.59], [-8.66, 6.17, 24.89], [1.63, 2.11, 7.35], [-6.4, 9.47, 7.55], [-4.68, 7.76, 7.3], [4.53, 4.85, 8.19], [1.04, 4.24, 8.23], [-6.82, 7.22, 8.3], [-5.76, 8.26, 8.16], [1.54, 4.61, 9.57], [2.63, 5.6, 9.46], [-5.22, 8.61, 9.51], [-8.57, 7.84, 9.97], [-4.0, 11.96, 10.37], [2.08, 3.4, 10.28], [-5.83, 10.66, 10.97], [-5.92, 7.26, 11.4], [1.02, 1.08, 12.25], [3.96, 5.96, 12.42], [1.47, 3.37, 12.7], [-6.31, 9.2, 12.78], [1.62, 5.73, 12.98], [2.79, 6.64, 13.02], [-5.97, 9.57, 14.18], [-4.8, 10.48, 14.22], [-8.56, 7.01, 14.41], [5.6, 6.05, 14.5], [3.11, 3.47, 14.78], [-5.64, 8.35, 14.94], [1.25, 2.19, 15.67], [2.96, 5.38, 16.19], [5.44, 6.01, 16.92], [1.11, 4.1, 17.08], [-5.8, 8.31, 17.36], [-9.17, 7.35, 17.45], [-5.65, 10.67, 17.65], [-4.48, 11.58, 17.68], [-8.83, 7.72, 18.85], [-7.66, 8.63, 18.88], [-4.14, 11.94, 19.08], [2.75, 4.19, 19.17], [-4.16, 8.4, 19.45], [3.19, 6.48, 19.62], [-5.99, 7.07, 20.49], [-5.06, 10.51, 20.78], [2.08, 4.06, 21.45], [-6.59, 9.05, 21.9], [2.59, 6.29, 21.98], [-5.03, 11.24, 23.15], [1.3, 1.99, 22.41], [2.43, 2.93, 22.34], [5.37, 5.67, 23.96], [5.84, 6.79, 23.15], [2.66, 3.57, 23.69], [-4.67, 9.46, 24.76], [4.07, 6.0, 24.62], [-3.91, 12.17, 25.07], [2.49, 8.01, 24.75], [3.05, 8.9, 7.35], [-1.98, 2.68, 7.55], [-0.26, 0.97, 7.3], [-1.32, 4.85, 8.19], [-4.8, 4.24, 8.23], [4.86, 7.22, 8.3], [-1.34, 1.47, 8.16], [-4.3, 4.61, 9.57], [-3.21, 5.6, 9.46], [-0.8, 1.82, 9.51], [3.11, 7.84, 9.97], [0.41, 5.17, 10.37], [-3.76, 3.4, 10.28], [-1.41, 3.87, 10.97], [5.76, 7.26, 11.4], [2.45, 7.87, 12.25], [-1.88, 5.96, 12.42], [-4.37, 3.37, 12.7], [-1.9, 2.42, 12.78], [-4.22, 5.73, 12.98], [-3.05, 6.64, 13.02], [-1.56, 2.78, 14.18], [-0.39, 3.69, 14.22], [3.12, 7.01, 14.41], [-0.24, 6.05, 14.5], [-2.73, 3.47, 14.78], [-1.22, 1.56, 14.94], [2.68, 8.98, 15.67], [-2.88, 5.38, 16.19], [-0.4, 6.01, 16.92], [-4.74, 4.1, 17.08], [-1.39, 1.52, 17.36], [2.52, 7.35, 17.45], [-1.24, 3.88, 17.65], [-0.07, 4.79, 17.68], [2.85, 7.72, 18.85], [4.03, 8.63, 18.88], [0.27, 5.15, 19.08], [-3.09, 4.19, 19.17], [0.26, 1.61, 19.45], [-2.66, 6.5, 19.63], [5.67, 6.84, 20.55], [-0.47, 3.71, 20.77], [-3.86, 3.77, 21.41], [-2.05, 2.13, 21.26], [-3.28, 7.18, 21.82], [-1.24, 5.79, 21.96], [3.19, 8.44, 22.54], [-3.12, 2.72, 22.13], [-0.49, 5.95, 23.24], [0.53, 7.03, 23.02], [-2.41, 3.28, 23.3], [-0.46, 2.1, 24.27], [-1.48, 6.47, 24.28], [0.11, 4.7, 23.67], [-2.94, 4.7, 25.03], [1.56, 9.52, 37.57], [0.5, 6.35, 36.92], [2.44, 7.93, 36.12], [0.1, 8.61, 35.68], [1.92, 10.28, 34.94], [0.59, 6.31, 34.11], [2.41, 8.01, 33.61], [0.09, 8.58, 32.82], [1.91, 10.27, 32.18], [0.59, 6.31, 31.5], [2.42, 8.01, 30.78], [0.1, 8.6, 30.02], [1.92, 10.29, 29.48], [0.63, 6.34, 28.75], [-5.86, 5.77, 28.0], [0.11, 8.58, 27.51], [1.81, 10.39, 26.54], [0.93, 6.53, 26.17], [-2.07, 6.13, 37.57], [-3.14, 2.96, 36.92], [-1.2, 4.53, 36.12], [-3.54, 5.22, 35.68], [-1.72, 6.88, 34.94], [-3.04, 2.91, 34.11], [-1.23, 4.62, 33.61], [-3.54, 5.18, 32.82], [-1.72, 6.88, 32.18], [-3.04, 2.92, 31.5], [-1.21, 4.62, 30.83], [-3.51, 5.19, 30.03], [-1.71, 6.89, 29.5], [-3.03, 2.92, 28.76], [-2.26, 9.13, 27.78], [-3.52, 5.2, 27.41], [-1.57, 6.79, 26.54], [-3.17, 2.48, 26.16], [-6.7, 7.26, 37.57], [-0.5, 10.88, 36.92], [-5.83, 5.66, 36.12], [-8.17, 6.35, 35.68], [-6.35, 8.01, 34.94], [-0.41, 10.83, 34.11], [-5.86, 5.75, 33.61], [-8.17, 6.32, 32.82], [-6.35, 8.01, 32.18], [-0.4, 10.84, 31.5], [-5.85, 5.75, 30.78], [-8.18, 6.32, 30.03], [-6.39, 8.0, 29.5], [-0.41, 10.83, 28.73], [3.38, 3.49, 28.09], [-8.23, 6.27, 27.43], [-6.38, 7.96, 26.58], [-0.85, 10.55, 26.17], [-3.07, 10.65, 37.57], [-4.13, 7.48, 36.92], [-2.19, 9.06, 36.12], [-4.53, 9.74, 35.68], [-2.71, 11.41, 34.94], [-4.04, 7.44, 34.11], [-2.22, 9.14, 33.61], [-4.54, 9.71, 32.82], [-2.72, 11.41, 32.18], [-4.04, 7.45, 31.5], [-2.21, 9.14, 30.79], [-4.54, 9.69, 30.04], [-2.73, 11.4, 29.54], [-4.05, 7.45, 28.78], [7.05, 6.89, 28.17], [-4.62, 9.7, 27.5], [-3.01, 11.53, 26.74], [-3.84, 7.62, 26.22], [-1.08, 1.6, 37.57], [5.13, 5.22, 36.92], [7.06, 6.8, 36.12], [4.73, 7.48, 35.68], [-0.72, 2.35, 34.94], [5.22, 5.18, 34.11], [7.04, 6.88, 33.61], [4.72, 7.45, 32.82], [-0.73, 2.35, 32.18], [5.22, 5.18, 31.5], [7.05, 6.88, 30.85], [4.74, 7.44, 30.04], [-0.71, 2.37, 29.6], [5.22, 5.16, 28.77], [-1.21, 4.66, 28.07], [4.8, 7.36, 27.51], [-0.81, 2.39, 26.96], [2.97, 3.32, 25.41], [2.56, 5.0, 37.57], [1.49, 1.82, 36.92], [3.43, 3.4, 36.12], [1.09, 4.09, 35.68], [2.91, 5.75, 34.94], [1.59, 1.78, 34.11], [3.4, 3.49, 33.61], [1.09, 4.05, 32.82], [2.91, 5.75, 32.18], [1.59, 1.79, 31.5], [3.41, 3.48, 30.82], [1.1, 4.07, 30.01], [2.92, 5.74, 29.54], [1.57, 1.8, 28.68], [2.45, 8.0, 27.92], [1.13, 4.1, 27.25], [3.15, 5.65, 26.56], [1.33, 1.68, 26.01]], "largest_force_eV_per_A": 0.041}, "notes_on_the_results": {"warnings": ["The Fermi level has reached r²SCAN's own conduction band, whose carriers hold it back, so the barriers are less sure. The edges are read just behind the relaxed atoms.", "The interface has rearranged, moving an atom of Ag in Ag₂SO₄ by 2.8 Å and an atom of Si in TiSi₂ by 3.0 Å. The work includes that, and another search could end elsewhere."]}, "run_times": ["structure search with the learned potential PET-MAD and D3 (276 atoms): 1,070 s on 16 vCPUs (Intel Xeon).", "r²SCAN+rVV10 potentials and edges of a bulk crystal in our DFT code (14 atoms): 7 s on 16 vCPUs (AMD EPYC).", "HSE06 band edges of a bulk crystal in our DFT code (14 atoms): 24 s on 16 vCPUs (AMD EPYC).", "r²SCAN+rVV10 relaxation of a slab in our DFT code, 3 runs (108 to 276 atoms): 156 to 1,585 s each on 16 vCPUs (AMD EPYC, Intel Xeon).", "r²SCAN+rVV10 single point of a slab in our DFT code (276 atoms): 522 s on 60 vCPUs (AMD EPYC).", "r²SCAN+rVV10 single point of a slab in our DFT code, 2 runs (108 to 168 atoms): 140 to 328 s each on 16 vCPUs (AMD EPYC)."]}